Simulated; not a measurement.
{"formula": "LaIrPdGa2", "space_group": "P4/nmm", "property": "plasma frequency and Fermi velocity", "method": {"name": "r²SCAN", "program": "The DFT code and BoltzTraP2 26.3.1", "known_error": "In our tests on 28 metals, its plasma frequencies missed the measured ones by 13% in the median and were mostly too high, most of all in the magnets Fe and FeSn, at 1.7 and 2.6 times the measured."}, "notes": ["BoltzTraP2 interpolated the bands from 276 irreducible k-points. The sums over the Fermi surface are at 300 K, without spin–orbit coupling. The plasma frequency is Drude's, unscreened. All electrons are taken to have one mean free path λ, which isn't calculated. Correlations that make electrons heavier are left out."], "structure": {"origin_choice": 2, "cell": {"a": 4.375, "c": 10.075}, "sites": [["La", "2c", 0.25, 0.25, 0.2542], ["Ir", "2c", 0.25, 0.25, 0.6298], ["Pd", "2a", 0.75, 0.25, 0], ["Ga", "2b", 0.75, 0.25, 0.5], ["Ga", "2c", 0.25, 0.25, 0.8743]], "relaxed_in": "r²SCAN", "starting_structure": "a guess, made by putting other elements into another crystal's structure, and relaxing or resizing it with learned potentials"}, "values": {"plasma_frequency_eV": 4.2, "rms_fermi_velocity_1e5_m_per_s": 4.11, "resistivity_times_mean_free_path_1e-16_ohm_m2": 12.7, "lowest_plasma_frequency_eV": 2.34, "highest_plasma_frequency_eV": 4.87, "resistivity_times_mean_free_path_along_best_axis_1e-16_ohm_m2": 9.52, "resistivity_times_mean_free_path_along_worst_axis_1e-16_ohm_m2": 37.6}, "ground_state": {"method": "r²SCAN", "program": "dft", "energy_above_hull_meV_per_atom": 6, "magnetic_order": "none"}, "notes_on_the_results": {"notes": ["The plasma frequency is 4.87 eV in the ab plane and 2.34 along c, with a root mean square of 4.20. On their own k-mesh, these sums have 0.77 states per eV and atom at the Fermi level.", "The resistivity times λ is 9.52 × 10⁻¹⁶ Ω m² in the ab plane and 37.6 along c, with a harmonic mean of 12.7."]}, "run_times": {"this_property": ["r²SCAN single point with band energies (10 atoms, 256 k-points, bands at 50 k-points): 21 s on 4 vCPUs (AMD EPYC).", "r²SCAN single point with band energies, 4 runs (10 atoms, 256 k-points): from 12 s (bands at 126 k-points) to 20 s (bands at 320 k-points) on 16 vCPUs (AMD EPYC), summing to 65 s.", "BoltzTraP2, band interpolation and Boltzmann transport, 3 runs (10 atoms, 10 bands): from 5 s (126 irreducible k-points) to 8 s (276 irreducible k-points) on 4 vCPUs (AMD EPYC), summing to 19 s.", "Together these used 20 vCPU-minutes."]}}